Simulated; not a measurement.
{"formula": "NiAuAs2", "space_group": "P-3m1", "property": "orbital make-up of the electronic states", "method": {"name": "r²SCAN, with Löwdin's projections of the states", "program": "our DFT code", "known_error": "In our tests on 61 crystals, our DFT code and VASP agreed within 0.05 eV on a centre and 1 point on a share nine times in ten, but another choice of orbitals often changes a share by 10 to 60% of itself, and typically moves a centre by 0.1 eV, or by 0.3 for an early metal's d and 0.7 for a metal's p."}, "notes": ["Our DFT code projects the states on free atoms' orbitals, made orthogonal by Löwdin's method, and our own script averages over energy, so counts and shares are approximate.", "A shell's centre is the mean energy of the middle 80% of its filled states, over all its element's atoms, and its marks are the means around their 10% and 90% points. Its count includes its share of the bonds, so a formally empty shell has one too.", "Energies are from the Fermi level, and states are counted down to −12 eV, or −17 for As 4s and As 4p. A shell may have gaps between its marks, so its centre is a mean and needn't be a level. Weight in a distant band can pull a mark far out, and the centre too.", "Densities of states are of both spins, and are converged to about 5%, except beside narrow peaks and in dips. Those at the Fermi level are averaged over about 0.1 eV, so beside a steep edge they take in its tail.", "The rest of the states lies in shells that aren't named, such as most elements' outer s, or in no orbital, as between the atoms. Most metals' empty p shells aren't projected on, so their neighbours' counts and shares take in part of that weight.", "These states are calculated without spin–orbit coupling, which would split Au 5d."], "structure": {"cell": {"a": 3.842, "c": 5.323}, "sites": [["Ni", "1a", 0, 0, 0], ["Au", "1b", 0, 0, 0.5], ["As", "2d", "1/3", "2/3", 0.1915]], "relaxed_in": "r²SCAN", "starting_structure": "a guess, made by putting other elements into a structure that a learned potential had relaxed, and scaling its cell"}, "values": {"filled_shells": {"Ni 3d": {"electrons_per_atom": 8.8, "centre_eV": -2.33, "lower_mark_eV": -4.4, "upper_mark_eV": -1.0}, "Au 5d": {"electrons_per_atom": 9.6, "centre_eV": -4.75, "lower_mark_eV": -6.1, "upper_mark_eV": -2.7}, "As 4s": {"electrons_per_atom": 1.8, "centre_eV": -11.24, "lower_mark_eV": -13.3, "upper_mark_eV": -3.9}, "As 4p": {"electrons_per_atom": 3.5, "centre_eV": -4.11, "lower_mark_eV": -7.1, "upper_mark_eV": -0.8}}, "states_at_the_fermi_level_per_eV_per_atom": 0.38, "mean_states_per_eV_per_atom_in_ranges_from_the_fermi_level": {"−1.5 to 0 eV": 0.62, "−0.3 to 0 eV": 0.41, "0 to 0.3 eV": 0.33, "0 to 1.5 eV": 0.38}, "shares_at_the_fermi_level_percent": {"As 4p": 47, "Ni 3d": 27, "Au 5d": 9, "As 4s": 7, "the rest": 10}, "states_at_the_fermi_level_per_eV_per_atom_of_its_element": {"Ni 3d": 0.41, "Au 5d": 0.14, "As 4s": 0.057, "As 4p": 0.35}}, "ground_state": {"method": "r²SCAN", "program": "our DFT code", "energy_above_hull_meV_per_atom": 129, "magnetic_order": "none"}, "notes_on_the_results": {"notes": ["Within 1.5 eV of the Fermi level the density of states, per eV and atom and averaged over about 0.1 eV, is highest (0.92) at the lower end of that range. Within 1.5 eV of the Fermi level it is lowest (0.25) at +0.45 eV."]}, "run_times": {"this_property": ["Our DFT code, r²SCAN single point with density of states (4 atoms, 847 k-points, 5,200-point k-mesh for the density of states): 25 s on 4 vCPUs (AMD EPYC)."]}}